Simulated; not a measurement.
{"property": "ideal tensile strength", "host": "BaTiO3", "host_structure": "tetragonal perovskite", "load": "tension along [1 1 1]", "series": ["Ideal strengths of tetragonal perovskite BaTiO3", "The ideal strength of tetragonal perovskite crystals in tension along [1 1 1]"], "definition": "The crystal is stretched along [1 1 1], which is z, with its atoms and the other five stresses relaxed. The x axis is along [1 -1 0]. The ideal strength is the first peak of the true stress against the engineering strain, along a path that keeps the cell's periodicity and the symmetry that the load leaves. It is an upper bound for a crystal with no defects, and real ones usually fail far below it.", "method": "r²SCAN, PBEsol and RPBE each relaxed the crystal and followed its own path, in VASP 6.6.1 (a patched build), in a cell of 5 atoms with 256 k-points and Gaussian smearing of 0.07 eV. All values are from plane waves to 600 eV and the PAW datasets Ba_sv_GW, Ti_sv_GW and O_GW_new. Stresses were corrected for the basis's Pulay stress. An optimiser of ours relaxed whatever the load's symmetry leaves free, until what was left should change the stress by about 1% or 0.02 GPa, though a point, even the peak, can be some 6% high where the crystal is about to give way. The highest point was then nudged, within that symmetry, and relaxed again more tightly. A fall of under 2% or 0.03 GPa isn't counted as a peak. The peak is the highest calculated point, so its strain can be off by half a step, and its stress can be about 2% low. HSE06 is a single point at r²SCAN's peak, on 54 k-points. Its stress is the slope of its energy along that path, with r²SCAN's change to the finer mesh added, so it only estimates its own peak. The runs had no spin. Gaps are those on the k-mesh. There is no spin–orbit coupling, zero-point motion or temperature.", "known_errors": "On the cases calculated so far, the main method missed its check against published measurements, most of them taken from abstracts or at second hand: the limit in tension should be at least the strength of the best whiskers, nanowires and sheets, and was 2.4 times that at the median of 31 axes. But it was over 10% below in 5, mostly fcc metals along [1 1 0], whose measurements are themselves doubtful. Over all, the order was right in 84% of the pairs whose measurements differ by over 30%. In a sample of cases, a finer k-mesh with less smearing moved most peaks by under 1%, but several metals' by up to 7%. Where a curve pauses, the mesh can also decide whether that pause counts as the first peak, and so change the value severalfold. Single points in a second code, our DFT code, on the same structures gave most peak stresses within 2%, and all over 1 GPa within 6%. Where PBEsol's peak was estimated in the same way as HSE06's, as a test, it missed that functional's own by 1% at the median, but by over 10% in a few cases.", "doubts": ["Some of these results are doubtful; see the notes after them."], "peak_stress_GPa": {"r2SCAN": 12.8, "PBEsol": 13.6, "RPBE": 6.05, "HSE06": 11.2}, "agreement": "The methods span 7.55 GPa, or 69% of their mean size.", "strain_at_the_peak_percent": {"r2SCAN": 11.9, "PBEsol": 12.5, "RPBE": 12.5}, "how_the_path_ends": {"r2SCAN, PBEsol and RPBE": "The stress passes through a smooth peak."}, "earlier_instability": "Whether a distortion that the path forbids sets in earlier wasn't tested.", "unstrained_crystal": {"space_group": "P4mm (99)", "conventional_cell_to_which_the_indices_refer": {"r2SCAN": {"a_ang": 3.971, "c_ang": 4.118}, "PBEsol": {"a_ang": 3.956, "c_ang": 4.046}, "RPBE": {"a_ang": 3.987, "c_ang": 4.439}}, "structure_r2SCAN": {"cell_ang": [[2.808, 1.661, 2.265], [-2.808, 1.661, 2.265], [0.0, -3.321, 2.435]], "atoms_ang": ["Ba 0.000 -0.001 0.001", "Ti 0.000 0.060 3.438", "O 0.000 1.526 2.363", "O 1.404 -0.906 2.405", "O -1.404 -0.906 2.405"]}}, "path_r2SCAN": {"columns": ["strain_percent", "stress_GPa", "energy_meV_per_atom", "volume_change_percent", "strain_along_x_percent", "strain_along_y_percent", "the_Ti–O_bond_that_stretches_most_ang", "gap_eV"], "rows": ["0.0 | 0.01 | 0.0 | 0.0 | 0.0 | 0.0 | 1.993 | 2.22", "1.0 | 1.15 | -1.7 | 0.8 | 1.1 | -1.3 | 2.175 | 2.92", "1.38 | 2.02 | -1.2 | 1.1 | 1.1 | -1.4 | 2.186 | 2.95", "1.75 | 2.8 | -0.5 | 1.4 | 1.0 | -1.4 | 2.19 | 2.98", "2.5 | 4.28 | 1.7 | 2.0 | 1.0 | -1.4 | 2.205 | 3.03", "5.0 | 8.35 | 14.7 | 4.2 | 0.9 | -1.7 | 2.259 | 3.22", "7.5 | 11.3 | 34.8 | 6.4 | 1.0 | -1.9 | 2.321 | 3.37", "8.1 | 11.9 | 40.6 | 7.0 | 1.1 | -2.0 | 2.34 | 3.4", "8.4 | 11.8 | 43.5 | 7.5 | 2.1 | -2.8 | 2.405 | 3.31", "8.8 | 11.9 | 46.6 | 8.0 | 2.4 | -3.1 | 2.43 | 3.32", "10.0 | 12.4 | 58.9 | 9.3 | 3.0 | -3.5 | 2.486 | 3.41", "11.2 | 12.6 | 71.7 | 10.8 | 3.5 | -3.8 | 2.541 | 3.5", "11.9 | 12.8 | 78.1 | 11.5 | 3.8 | -4.0 | 2.566 | 3.54", "12.5 | 12.7 | 84.7 | 12.3 | 4.2 | -4.2 | 2.599 | 3.6", "15.0 | 12.6 | 110.8 | 15.2 | 5.3 | -4.9 | 2.703 | 3.81", "17.5 | 12.4 | 136.4 | 17.8 | 6.3 | -5.7 | 2.795 | 3.86"]}, "path_PBEsol_strain_percent_and_stress_GPa": "0.0 0.01; 1.0 1.49; 1.75 3.14; 2.5 4.63; 5.0 8.77; 7.5 11.7; 10.0 13.5; 10.3 13.6; 10.6 13.4; 10.9 13.3; 11.2 13.5; 12.5 13.6; 12.8 13.6; 13.1 13.5; 13.8 13.5", "path_RPBE_strain_percent_and_stress_GPa": "0.0 0.0; 1.0 0.8; 1.38 1.14; 1.75 1.56; 2.5 2.39; 5.0 4.31; 7.5 5.48; 10.0 5.96; 12.5 6.05; 15.0 5.87", "at_the_highest_stress_r2SCAN": {"space_group": "Cm (8)", "stresses_xx_yy_zz_yz_xz_xy_GPa_tension_positive": [0.01, 0.01, 12.8, 0.0, 0.0, 0.0], "bonds_in_the_cell_with_their_lengths_unstrained_and_here_ang": ["2 Ti–O: 1.99 to 2.57", "1 Ba–O: 2.81 to 3.55", "2 Ba–O: 2.81 to 2.94", "1 Ti–O: 1.82 to 1.90", "2 Ba–O: 2.79 to 2.91", "1 Ba–O: 2.81 to 2.85", "2 Ba–O: 2.79 to 2.78", "2 Ti–O: 1.99 to 1.80"], "new_neighbours_ang": ["1 Ti–O: 2.09"], "structure": {"cell_ang": [[2.914, 1.594, 2.775], [-2.914, 1.594, 2.775], [0.0, -3.189, 2.242]], "atoms_ang": ["Ba 0.000 -0.094 -0.175", "Ti 0.000 -0.143 3.659", "O 0.000 1.614 2.937", "O 1.376 -0.797 2.709", "O -1.376 -0.797 2.709"]}}, "gaps_there_on_HSE06's_mesh_eV": {"HSE06": 4.7, "r2SCAN": 3.55}, "notes_on_the_results": {"doubts": ["In r²SCAN this structure is unstable, or nearly so, even with no load: its lowest phonon is 3.83i THz at Γ, and its stiffness's least eigenvalue 73 GPa. So the values are those of a crystal that may distort only as far as its cell and symmetry allow.", "In r²SCAN the structure changes abruptly, or the stress dips, just past 8.1% strain and 11.9 GPa, so its highest stress may be another form's.", "In RPBE the structure changes abruptly, or the stress dips, just past 1.0% strain and 0.8 GPa, so its highest stress may be another form's."]}, "run_times": ["r²SCAN relaxation of the crystal, in VASP (5 atoms): 278 s on 16 vCPUs (AMD EPYC).", "r²SCAN relaxations along the path, in VASP, 3 runs (5 atoms): 518 to 1,218 s each on 16 vCPUs (AMD EPYC, Intel Xeon).", "HSE06 single point at the peak, in VASP (5 atoms): 542 s on 32 vCPUs (AMD EPYC).", "r²SCAN single point at the peak, in VASP (5 atoms): 25 s on 16 vCPUs (AMD EPYC).", "r²SCAN phonons and stiffness of the unstrained crystal, in VASP (20 atoms): 760 s on 32 vCPUs (Intel Xeon).", "PBEsol relaxation of the crystal, in VASP (5 atoms): 70 s on 16 vCPUs (AMD EPYC).", "PBEsol relaxations along the path, in VASP, 2 runs (5 atoms): 595 to 1,384 s each on 16 vCPUs (AMD EPYC).", "RPBE relaxation of the crystal, in VASP (5 atoms): 125 s on 16 vCPUs (Intel Xeon).", "RPBE relaxations along the path, in VASP (5 atoms): 1,198 s on 16 vCPUs (AMD EPYC)."]}